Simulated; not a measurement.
{"material": "I4/mmm Cs₂HgO₂(110) on Pmc2₁ ScAlN₂(100) [wurtzite (11-20)]", "family": "junctions of semiconductors and insulators", "design": {"substrate": "ScAlN2", "film": "Cs2HgO2", "fit": 1}, "method": "One abrupt interface between two stoichiometric slabs in vacuum, at 0 K, with the film strained to the substrate. Indices are on the axes of each space group's standard setting. Each crystal was relaxed beforehand in r²SCAN+rVV10 in VASP. The learned potential PET-MAD ranked its faces and endings, and with D3 chose the arrangement, and but for magnetic metals and some other magnets set the film's thinning and inner displacements and each slab's far face, which DFT holds as they are. r²SCAN+rVV10 in our DFT code (PAW, 480 eV, dipole correction) relaxed up to 6 Å on each side of the interface, and the same atoms of each slab alone, for up to three pairs of endings. The values are those of the pair with the highest work of separation less the cost of its two cuts, which is the potential's less what the bare slabs gain in DFT. Band edges are those of the unstrained bulk crystals in HSE06, plus any spin–orbit shift from r²SCAN in VASP, lined up by the atoms' potentials in each slab's middle, and followed to the interface along any field there.", "check_against_measurements": {"summary": "The valence offsets were compared with published measurements on 103 pairs, whatever face was measured, and the conduction offsets on 40, many of them derived from measured gaps. They were 0.91 and 0.93 eV off (root mean square). Half of the valence offsets were within 0.38 eV, but 19 missed by over 1 eV, and the worst by 3.9 eV. Sorted afterwards, those with a face that is said to be made neutral by a partly filled plane, or with a warning of a field, did no better than predicting no change, and those with a gap of over 6 eV were about 1.2 eV off. The work and the dipole are unchecked. About a fifth of the library was added after this comparison: most of its magnets, ordered alloys and semimetals, every crystal of over 24 atoms, and those with Pr, Nd or a noble gas.", "properties": {"valence offset": {"bar": "missed, with a mean error in a change of 0.92 eV, against a bar of 0.35 and 1.76 for predicting no change", "least_change_taken_as_resolved": "0.95 eV"}, "conduction offset": {"bar": "missed, with a mean error in a change of 0.70 eV, against a bar of 0.35 and 1.42 for predicting no change", "least_change_taken_as_resolved": "0.95 eV"}}}, "known_limit": "Our DFT code often warns that a k-mesh, which is shifted off Γ, lacks the crystal's symmetry. For 107 bulk crystals with that warning, the HSE06 gaps were within 0.1 eV of VASP's. Its effect on the slabs is untested.", "warnings": ["Under this face, ScAlN₂'s ordered cell has planes with unlike shares of Sc and Al, where a random alloy's are alike. So its bare levels and the values belong to this ordering and ending, and needn't be the alloy's.", "ScAlN₂ is a small ordered cell, which stands for a crystal whose mixed atoms are usually disordered. Its gap and band edges may differ from a random one's by a few tenths of an eV.", "Nothing tests how far the two crystals would react in time, or whether this interface could be grown. Other faces, endings or oxygen contents can give very different values."], "substrate": {"formula": "ScAlN2", "space_group": "Pmc2_1", "lattice_lengths_A": [3.322, 5.916, 4.934], "face": "(100)", "cells_in_the_ending": 1, "outer_planes_before_relaxing": "Al₂N₂, Sc₂N₂ at 1.7 Å", "on_the_relaxed_bare_face": "each element's outermost atom lies at a depth of 0.0 Å for N, 0.3 Å for Al and 1.6 Å for Sc", "hse06_gap_eV": 4.21, "r2scan_rvv10_gap_without_spin_orbit_coupling_eV": 3.37, "spin_orbit_coupling_included": false, "bare_ionisation_energy_eV": 6.83, "bare_electron_affinity_eV": 2.62}, "film": {"formula": "Cs2HgO2", "space_group": "I4/mmm", "lattice_lengths_A": [4.358, 4.358, 14.579], "face": "(110)", "cells_in_the_ending": 1, "outer_planes_before_relaxing": "Cs₂HgO₂, Cs₂HgO₂ at 3.1 Å", "on_the_relaxed_bare_face": "each element's outermost atom lies at a depth of 0.0 Å for Cs, 0.2 Å for Hg and 0.2 Å for O", "note": "The lattice lengths are the unstrained crystal's, and the bare levels the strained film's.", "hse06_gap_eV": 3.41, "r2scan_rvv10_gap_without_spin_orbit_coupling_eV": 2.44, "spin_orbit_coupling_included": true, "bare_ionisation_energy_eV": 4.6, "bare_electron_affinity_eV": 1.19}, "fit": "2 cells of Cs₂HgO₂(110) on 3 of ScAlN₂(100), with [1-10] along [010], in 87.6 Å² and 204 atoms; the film is strained by +1.5% and −4.0% in the plane and −0.9% along its normal", "values": {"valence_offset_eV": -1.26, "conduction_offset_eV": -2.06, "work_of_separation_J_per_m2": 1.28, "shortest_distance_across_A": 1.88, "interface_dipole_eV": -3.49, "alignment": "staggered (type II), with the lower conduction edge in Cs₂HgO₂ and the higher valence edge in ScAlN₂"}, "standard_errors": {"work_of_separation_J_per_m2": 0.06, "valence_offset_eV": 0.39, "conduction_offset_eV": 0.39, "interface_dipole_eV": 1.07, "shortest_distance_across_A": 0.15}, "definitions": {"valence_offset_eV": "The film's valence edge less the substrate's.", "conduction_offset_eV": "The film's conduction edge less the substrate's.", "work_of_separation_J_per_m2": "The energy to part the interface into two relaxed slabs, with the film still strained.", "shortest_distance_across_A": "The shortest distance between an atom of the substrate and one of the film.", "interface_dipole_eV": "How far joining raises the film's levels against the substrate's, from where a common vacuum level puts them.", "standard_errors": "Rough allowances for tied endings, a field in a slab, charge in r²SCAN's bands or a semimetal's gap on the k-mesh. They aren't statistical, and leave out the method's own error."}, "search": ["the learned potential PET-MAD, with D3's dispersion, relaxed 32 placings of 2 pairs of endings, and has a work of separation of 1.35 J/m² for this one", "ScAlN₂ ends, before relaxing and in one cell of its face, in Al₂N₂, Sc₂N₂ at 1.7 Å", "Cs₂HgO₂ ends, before relaxing and in one cell of its face, in Cs₂HgO₂, Cs₂HgO₂ at 3.1 Å", "ScAlN₂'s indices are on its ordered cell's axes, and its (100) is the (11-20) face of its parent wurtzite"], "other_endings": ["in the same DFT with ScAlN₂ ending in Sc₂N₂, Al₂N₂ at 1.7 Å, which ranks 0.12 J/m² behind: valence offset −2.03 eV, conduction offset −2.83 eV, dipole −1.35 eV and work of separation 1.16 J/m², with a bare ionisation energy of 3.92 eV for ScAlN₂ and O–Sc nearest across (its joined cell's furthest atom, of O, moved 0.70 Å; less sure, for states deep in a bare slab's gap)", "another pair of endings ties with the first, in this ranking or in the potential's alone, so its values could have come first"], "bonding": "shortest distance across 1.88 Å (O–Al, the film's atom first); contacts within 1.17 times their covalent radii and 0.7 Å of both atoms' shortest: O–Al 4.6 per nm² at 1.88–1.91 Å, Hg–N 2.3 per nm² at 2.24 Å, Cs–N 4.6 per nm² at 2.77–2.78 Å", "structure": {"cell_A": [[0.0, 5.916, 0.0], [-14.802, 0.0, 0.0], [0.0, 0.0, 50.4]], "symbols": "Sc Sc N N Al Al N N Sc Sc N N Al Al N N Sc Sc N N Al Al N N Sc Sc N N Al Al N N Sc Sc N N Al Al N N Sc Sc N N Al Al N N Sc Sc N N Al Al N N Sc Sc N N Al Al N N Sc Sc N N Al Al N N Sc Sc N N Al Al N N Sc Sc N N Al Al N N Sc Sc N N Al Al N N Sc Sc N N Al Al N N Sc Sc N N Al Al N N Sc Sc N N Al Al N N Sc Sc N N Al Al N N Sc Sc N N Al Al N N Sc Sc N N Al Al N N Cs Cs Hg O O Cs Cs Hg O O Cs Cs Hg O O Cs Cs Hg O O Cs Cs Hg O O Cs Cs Hg O O Cs Cs Hg O O Cs Cs Hg O O Cs Cs Hg O O Cs Cs Hg O O Cs Cs Hg O O Cs Cs Hg O O", "substrate_atoms": 144, "positions_from_the_learned_potential_A": [[-4.97, 4.91, 6.98], [-7.43, 1.01, 6.98], [-7.79, 4.94, 7.12], [-5.33, 0.98, 7.12], [-7.35, 3.93, 8.66], [-9.82, 1.99, 8.66], [-5.45, 3.79, 8.62], [-7.92, 2.12, 8.62], [-4.94, 4.88, 10.32], [-7.41, 1.04, 10.32], [-7.71, 4.83, 10.35], [-5.25, 1.09, 10.35], [-7.31, 3.9, 11.99], [-9.78, 2.01, 11.99], [-5.43, 3.78, 11.99], [-7.9, 2.13, 11.99], [-4.94, 4.88, 13.65], [-7.4, 1.04, 13.65], [-7.71, 4.83, 13.65], [-5.24, 1.09, 13.65], [-7.31, 3.9, 15.31], [-9.78, 2.01, 15.31], [-5.43, 3.78, 15.31], [-7.9, 2.13, 15.31], [-4.94, 4.88, 16.97], [-7.4, 1.04, 16.97], [-7.71, 4.83, 16.97], [-5.24, 1.09, 16.97], [-7.31, 3.9, 18.63], [-9.78, 2.01, 18.63], [-5.43, 3.78, 18.63], [-7.9, 2.13, 18.63], [-4.94, 4.88, 20.29], [-7.4, 1.04, 20.29], [-7.71, 4.83, 20.29], [-5.24, 1.09, 20.29], [-7.31, 3.91, 21.96], [-9.78, 2.03, 21.96], [-5.43, 3.79, 21.93], [-7.9, 2.14, 21.96], [-4.94, 4.93, 23.56], [-7.48, 1.1, 23.71], [-7.66, 4.87, 23.63], [-5.33, 1.07, 23.47], [-7.24, 3.87, 25.28], [-9.83, 2.11, 25.31], [-5.41, 3.72, 25.07], [-7.99, 2.2, 25.33], [-0.03, 4.91, 6.98], [-2.5, 1.01, 6.98], [-2.86, 4.94, 7.12], [-0.39, 0.98, 7.12], [-2.41, 3.93, 8.66], [-4.88, 1.99, 8.66], [-0.51, 3.79, 8.62], [-2.98, 2.12, 8.62], [-0.01, 4.88, 10.32], [-2.48, 1.04, 10.32], [-2.78, 4.83, 10.35], [-0.31, 1.09, 10.35], [-2.38, 3.9, 11.99], [-4.84, 2.01, 11.99], [-0.5, 3.78, 11.99], [-2.96, 2.13, 11.99], [-0.0, 4.88, 13.65], [-2.47, 1.04, 13.65], [-2.77, 4.83, 13.65], [-0.31, 1.09, 13.65], [-2.38, 3.9, 15.31], [-4.84, 2.01, 15.31], [-0.5, 3.78, 15.31], [-2.96, 2.13, 15.31], [-0.0, 4.88, 16.97], [-2.47, 1.04, 16.97], [-2.77, 4.83, 16.97], [-0.31, 1.09, 16.97], [-2.38, 3.9, 18.63], [-4.84, 2.01, 18.63], [-0.5, 3.78, 18.63], [-2.96, 2.13, 18.63], [-0.0, 4.88, 20.29], [-2.47, 1.04, 20.29], [-2.77, 4.83, 20.29], [-0.31, 1.09, 20.29], [-2.38, 3.88, 21.96], [-4.84, 2.01, 21.89], [-0.5, 3.78, 21.96], [-2.96, 2.1, 21.97], [-0.08, 4.81, 23.71], [-2.37, 1.0, 23.66], [-2.77, 4.82, 23.62], [-0.26, 1.04, 23.63], [-2.43, 3.81, 25.31], [-4.7, 2.15, 24.76], [-0.59, 3.71, 25.33], [-3.01, 2.02, 25.28], [-9.9, 4.91, 6.98], [-12.37, 1.01, 6.98], [-12.72, 4.94, 7.12], [-10.26, 0.98, 7.12], [-12.28, 3.93, 8.66], [-14.75, 1.99, 8.66], [-10.38, 3.79, 8.62], [-12.85, 2.12, 8.62], [-9.88, 4.88, 10.32], [-12.35, 1.04, 10.32], [-12.65, 4.83, 10.35], [-10.18, 1.09, 10.35], [-12.24, 3.9, 11.99], [-14.71, 2.01, 11.99], [-10.36, 3.78, 11.99], [-12.83, 2.13, 11.99], [-9.87, 4.88, 13.65], [-12.34, 1.04, 13.65], [-12.64, 4.83, 13.65], [-10.18, 1.09, 13.65], [-12.24, 3.9, 15.31], [-14.71, 2.01, 15.31], [-10.36, 3.78, 15.31], [-12.83, 2.13, 15.31], [-9.87, 4.88, 16.97], [-12.34, 1.04, 16.97], [-12.64, 4.83, 16.97], [-10.18, 1.09, 16.97], [-12.24, 3.9, 18.63], [-14.71, 2.01, 18.63], [-10.36, 3.78, 18.63], [-12.83, 2.13, 18.63], [-9.87, 4.88, 20.29], [-12.34, 1.04, 20.29], [-12.64, 4.83, 20.29], [-10.18, 1.09, 20.29], [-12.24, 3.9, 21.89], [-14.71, 2.0, 21.96], [-10.36, 3.81, 21.97], [-12.83, 2.13, 21.93], [-9.77, 4.91, 23.66], [-12.34, 0.99, 23.56], [-12.73, 4.85, 23.47], [-10.17, 1.1, 23.62], [-12.1, 3.76, 24.76], [-14.64, 2.04, 25.27], [-10.41, 3.89, 25.28], [-12.82, 2.19, 25.07], [-7.48, 4.43, 43.42], [-9.89, 1.5, 43.41], [-12.39, 4.44, 43.26], [-10.43, 4.45, 43.25], [-6.96, 1.47, 43.26], [-7.46, 1.45, 40.26], [-9.91, 4.48, 40.26], [-12.39, 1.49, 40.36], [-10.42, 1.52, 40.36], [-6.96, 4.41, 40.37], [-7.44, 4.33, 37.2], [-9.92, 1.58, 37.2], [-12.38, 4.44, 37.2], [-10.43, 4.73, 37.2], [-6.93, 1.19, 37.2], [-7.44, 1.37, 34.15], [-9.92, 4.54, 34.15], [-12.38, 1.49, 34.15], [-10.43, 1.77, 34.14], [-6.93, 4.14, 34.15], [-7.41, 4.42, 31.12], [-9.96, 1.51, 31.12], [-12.39, 4.42, 31.08], [-10.42, 4.47, 31.08], [-6.97, 1.46, 31.1], [-7.34, 1.47, 27.97], [-9.89, 4.53, 27.96], [-12.4, 1.29, 27.14], [-10.35, 1.38, 26.94], [-7.09, 4.64, 26.98], [-0.08, 1.47, 43.42], [-2.49, 4.45, 43.41], [-4.99, 1.48, 43.26], [-3.02, 1.5, 43.25], [-14.36, 4.42, 43.26], [-0.06, 4.41, 40.26], [-2.51, 1.52, 40.26], [-4.99, 4.45, 40.36], [-3.02, 4.48, 40.36], [-14.36, 1.45, 40.37], [-0.04, 1.37, 37.2], [-2.52, 4.54, 37.2], [-4.98, 1.49, 37.2], [-3.03, 1.77, 37.2], [-14.33, 4.14, 37.2], [-0.04, 4.33, 34.15], [-2.52, 1.58, 34.15], [-4.98, 4.44, 34.15], [-3.03, 4.73, 34.14], [-14.33, 1.19, 34.15], [-0.01, 1.43, 31.12], [-2.56, 4.49, 31.1], [-4.99, 1.51, 31.08], [-3.02, 1.55, 31.08], [-14.37, 4.36, 31.09], [-14.73, 4.42, 27.97], [-2.49, 1.39, 27.96], [-4.99, 4.62, 27.14], [-2.94, 4.53, 26.94], [-14.49, 1.28, 26.98]], "relaxed_positions_A": [[-4.97, 4.91, 6.98], [-7.43, 1.01, 6.98], [-7.79, 4.94, 7.12], [-5.33, 0.98, 7.12], [-7.35, 3.93, 8.66], [-9.82, 1.99, 8.66], [-5.45, 3.79, 8.62], [-7.92, 2.12, 8.62], [-4.94, 4.88, 10.32], [-7.41, 1.04, 10.32], [-7.71, 4.83, 10.35], [-5.25, 1.09, 10.35], [-7.31, 3.9, 11.99], [-9.78, 2.01, 11.99], [-5.43, 3.78, 11.99], [-7.9, 2.13, 11.99], [-4.94, 4.88, 13.65], [-7.4, 1.04, 13.65], [-7.71, 4.83, 13.65], [-5.24, 1.09, 13.65], [-7.31, 3.9, 15.31], [-9.78, 2.01, 15.31], [-5.43, 3.78, 15.31], [-7.9, 2.13, 15.31], [-4.94, 4.88, 16.97], [-7.4, 1.04, 16.97], [-7.71, 4.83, 16.97], [-5.24, 1.09, 16.97], [-7.31, 3.9, 18.63], [-9.78, 2.01, 18.63], [-5.43, 3.78, 18.63], [-7.9, 2.13, 18.63], [-4.94, 4.88, 20.29], [-7.4, 1.04, 20.29], [-7.71, 4.83, 20.29], [-5.24, 1.09, 20.29], [-7.3, 3.91, 21.96], [-9.77, 2.04, 21.96], [-5.42, 3.79, 21.94], [-7.9, 2.14, 21.96], [-4.94, 4.92, 23.57], [-7.48, 1.1, 23.71], [-7.66, 4.87, 23.64], [-5.33, 1.07, 23.48], [-7.24, 3.88, 25.26], [-9.81, 2.11, 25.3], [-5.41, 3.71, 25.11], [-7.98, 2.2, 25.35], [-0.03, 4.91, 6.98], [-2.5, 1.01, 6.98], [-2.86, 4.94, 7.12], [-0.39, 0.98, 7.12], [-2.41, 3.93, 8.66], [-4.88, 1.99, 8.66], [-0.51, 3.79, 8.62], [-2.98, 2.12, 8.62], [-0.01, 4.88, 10.32], [-2.48, 1.04, 10.32], [-2.78, 4.83, 10.35], [-0.31, 1.09, 10.35], [-2.38, 3.9, 11.99], [-4.84, 2.01, 11.99], [-0.5, 3.78, 11.99], [-2.96, 2.13, 11.99], [-0.0, 4.88, 13.65], [-2.47, 1.04, 13.65], [-2.77, 4.83, 13.65], [-0.31, 1.09, 13.65], [-2.38, 3.9, 15.31], [-4.84, 2.01, 15.31], [-0.5, 3.78, 15.31], [-2.96, 2.13, 15.31], [-0.0, 4.88, 16.97], [-2.47, 1.04, 16.97], [-2.77, 4.83, 16.97], [-0.31, 1.09, 16.97], [-2.38, 3.9, 18.63], [-4.84, 2.01, 18.63], [-0.5, 3.78, 18.63], [-2.96, 2.13, 18.63], [-0.0, 4.88, 20.29], [-2.47, 1.04, 20.29], [-2.77, 4.83, 20.29], [-0.31, 1.09, 20.29], [-2.37, 3.88, 21.96], [-4.84, 2.01, 21.88], [-0.5, 3.78, 21.96], [-2.96, 2.1, 21.98], [-0.08, 4.81, 23.71], [-2.37, 0.99, 23.65], [-2.77, 4.8, 23.64], [-0.26, 1.05, 23.64], [-2.41, 3.8, 25.3], [-4.7, 2.15, 24.77], [-0.58, 3.71, 25.35], [-3.0, 2.02, 25.28], [-9.9, 4.91, 6.98], [-12.37, 1.01, 6.98], [-12.72, 4.94, 7.12], [-10.26, 0.98, 7.12], [-12.28, 3.93, 8.66], [-14.75, 1.99, 8.66], [-10.38, 3.79, 8.62], [-12.85, 2.12, 8.62], [-9.88, 4.88, 10.32], [-12.35, 1.04, 10.32], [-12.65, 4.83, 10.35], [-10.18, 1.09, 10.35], [-12.24, 3.9, 11.99], [-14.71, 2.01, 11.99], [-10.36, 3.78, 11.99], [-12.83, 2.13, 11.99], [-9.87, 4.88, 13.65], [-12.34, 1.04, 13.65], [-12.64, 4.83, 13.65], [-10.18, 1.09, 13.65], [-12.24, 3.9, 15.31], [-14.71, 2.01, 15.31], [-10.36, 3.78, 15.31], [-12.83, 2.13, 15.31], [-9.87, 4.88, 16.97], [-12.34, 1.04, 16.97], [-12.64, 4.83, 16.97], [-10.18, 1.09, 16.97], [-12.24, 3.9, 18.63], [-14.71, 2.01, 18.63], [-10.36, 3.78, 18.63], [-12.83, 2.13, 18.63], [-9.87, 4.88, 20.29], [-12.34, 1.04, 20.29], [-12.64, 4.83, 20.29], [-10.18, 1.09, 20.29], [-12.24, 3.9, 21.88], [-14.7, 2.01, 21.96], [-10.36, 3.82, 21.98], [-12.82, 2.13, 21.94], [-9.77, 4.93, 23.65], [-12.34, 0.99, 23.57], [-12.73, 4.85, 23.48], [-10.17, 1.11, 23.64], [-12.1, 3.77, 24.77], [-14.64, 2.04, 25.26], [-10.4, 3.9, 25.28], [-12.81, 2.2, 25.11], [-7.48, 4.43, 43.28], [-9.9, 1.5, 43.28], [-12.4, 4.44, 43.13], [-10.43, 4.46, 43.11], [-6.96, 1.47, 43.12], [-7.46, 1.45, 40.12], [-9.91, 4.48, 40.12], [-12.39, 1.49, 40.23], [-10.42, 1.52, 40.23], [-6.96, 4.41, 40.24], [-7.45, 4.33, 37.07], [-9.93, 1.59, 37.07], [-12.39, 4.45, 37.07], [-10.44, 4.73, 37.06], [-6.93, 1.19, 37.07], [-7.45, 1.37, 34.01], [-9.93, 4.54, 34.01], [-12.39, 1.49, 34.01], [-10.44, 1.77, 34.01], [-6.93, 4.15, 34.01], [-7.39, 4.41, 30.94], [-9.96, 1.52, 30.86], [-12.38, 4.42, 31.07], [-10.42, 4.49, 31.06], [-6.95, 1.44, 31.09], [-7.2, 1.5, 27.92], [-9.84, 4.57, 27.92], [-12.38, 1.29, 27.11], [-10.34, 1.39, 26.96], [-7.07, 4.67, 26.99], [-0.08, 1.47, 43.28], [-2.5, 4.45, 43.28], [-4.99, 1.48, 43.13], [-3.03, 1.5, 43.11], [-14.36, 4.43, 43.12], [-0.06, 4.41, 40.12], [-2.51, 1.52, 40.12], [-4.99, 4.45, 40.23], [-3.02, 4.48, 40.23], [-14.36, 1.45, 40.24], [-0.05, 1.37, 37.07], [-2.52, 4.54, 37.07], [-4.99, 1.49, 37.07], [-3.04, 1.77, 37.06], [-14.33, 4.15, 37.07], [-0.05, 4.33, 34.01], [-2.52, 1.59, 34.01], [-4.99, 4.45, 34.01], [-3.04, 4.73, 34.01], [-14.33, 1.19, 34.01], [0.01, 1.42, 30.94], [-2.56, 4.47, 30.86], [-4.98, 1.48, 31.08], [-3.02, 1.54, 31.06], [-14.35, 4.34, 31.08], [-14.6, 4.41, 27.92], [-2.44, 1.36, 27.92], [-4.98, 4.63, 27.11], [-2.94, 4.53, 26.95], [-14.47, 1.25, 26.99]], "largest_force_eV_per_A": 0.037}, "run_times": ["structure search with the learned potential PET-MAD and D3 (204 atoms): 445 s on 16 vCPUs (AMD EPYC).", "r²SCAN+rVV10 potentials and edges of a bulk crystal in our DFT code, 2 runs (5 to 8 atoms): 4 to 7 s each on 16 vCPUs (AMD EPYC).", "HSE06 band edges of a bulk crystal in our DFT code, 2 runs (5 to 8 atoms): 5 to 11 s each on 16 vCPUs (AMD EPYC).", "r²SCAN+rVV10 relaxation of a slab in our DFT code, 5 runs (60 to 204 atoms): 129 to 1,727 s each on 16 vCPUs (Intel Xeon).", "r²SCAN+rVV10 single point of a slab in our DFT code, 5 runs (60 to 204 atoms): 39 to 557 s each on 16 vCPUs (Intel Xeon)."]}